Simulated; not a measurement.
{"formula": "AgAl(SeO3)2", "space_group": "Pna2_1", "property": "Bader charges", "method": {"name": "r²SCAN, with Bader's analysis of the density", "program": "our DFT code", "known_error": "In our tests on over 100 crystals, our DFT code's and VASP's mean charges of an element differed by 0.01 e in the median, and by about 0.3 e at most, in perchlorates, where our DFT code's match a calculation with all the electrons."}, "notes": ["A Bader charge is not an oxidation state: in a salt it's usually smaller, and in an alloy it also counts how the atoms share the space.", "Our own script averages the atoms' charges, and gives any maximum of the density on a bond between two like atoms of a non-metal or metalloid to those atoms.", "The remaining notes are on the crystal's structure and ground state.", "r²SCAN puts Cu's and Ag's filled d levels too high, so such a compound's gap is typically 0.8 to 1.5 eV too narrow, and can close."], "structure": {"cell": {"a": 13.687, "b": 5.151, "c": 7.535}, "sites": [["Ag", "4a", 0.12, 0.1153, 0], ["Al", "4a", 0.126, 0.7883, 0.4899], ["Se", "4a", 0.0332, 0.3024, 0.6807], ["Se", "4a", 0.2166, 0.2702, 0.3017], ["O", "4a", 0.0176, 0.58, 0.5612], ["O", "4a", 0.0405, 0.0804, 0.5113], ["O", "4a", 0.0838, 0.7555, 0.2461], ["O", "4a", 0.1666, 0.8236, 0.7337], ["O", "4a", 0.211, 0.4936, 0.4714], ["O", "4a", 0.2326, 0.9925, 0.4172]], "relaxed_in": "r²SCAN", "starting_structure": "a guess, made by putting other elements into another crystal's structure, and relaxing or resizing it with learned potentials"}, "values": {"mean_charges_e": {"Ag": 0.71, "Al": 2.6, "Se": 2.09, "O": -1.25}, "mean_basin_volumes_Å3": {"Ag": 18.2, "Al": 3.2, "Se": 13.5, "O": 14.1}}, "ground_state": {"method": "r²SCAN", "program": "our DFT code", "energy_above_hull_meV_per_atom": 0, "magnetic_order": "none"}, "run_times": {"this_property": ["Our DFT code, r²SCAN single point with Bader charges (40 atoms, 105 k-points): 40 s on 16 vCPUs (AMD EPYC)."]}}